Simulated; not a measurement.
{"material": "I-42d MgGeP₂(110) on P-4m2 HgCdTe₂(001) [zincblende (100)]", "family": "junctions of semiconductors and insulators", "design": {"substrate": "HgCdTe2", "film": "MgGeP2", "fit": 1}, "method": "One abrupt interface between two stoichiometric slabs in vacuum, at 0 K, with the film strained to the substrate. Indices are on the axes of each space group's standard setting. Each crystal was relaxed beforehand in r²SCAN+rVV10 in VASP. The learned potential PET-MAD ranked its faces and endings, and with D3 chose the arrangement, and but for magnetic metals and some other magnets set the film's thinning and inner displacements and each slab's far face, which DFT holds as they are. r²SCAN+rVV10 in our DFT code (PAW, 480 eV, dipole correction) relaxed up to 6 Å on each side of the interface, and the same atoms of each slab alone, for up to three pairs of endings. The values are those of the pair with the highest work of separation less the cost of its two cuts, which is the potential's less what the bare slabs gain in DFT. Band edges are those of the unstrained bulk crystals in HSE06, plus any spin–orbit shift from r²SCAN in VASP, lined up by the atoms' potentials in each slab's middle, and followed to the interface along any field there.", "check_against_measurements": {"summary": "The valence offsets were compared with published measurements on 103 pairs, whatever face was measured, and the conduction offsets on 40, many of them derived from measured gaps. They were 0.91 and 0.93 eV off (root mean square). Half of the valence offsets were within 0.38 eV, but 19 missed by over 1 eV, and the worst by 3.9 eV. Sorted afterwards, those with a face that is said to be made neutral by a partly filled plane, or with a warning of a field, did no better than predicting no change, and those with a gap of over 6 eV were about 1.2 eV off. The work and the dipole are unchecked. About a fifth of the library was added after this comparison: most of its magnets, ordered alloys and semimetals, every crystal of over 24 atoms, and those with Pr, Nd or a noble gas.", "properties": {"valence offset": {"bar": "missed, with a mean error in a change of 0.92 eV, against a bar of 0.35 and 1.76 for predicting no change", "least_change_taken_as_resolved": "0.95 eV"}, "conduction offset": {"bar": "missed, with a mean error in a change of 0.70 eV, against a bar of 0.35 and 1.42 for predicting no change", "least_change_taken_as_resolved": "0.95 eV"}}}, "warnings": ["Spin–orbit coupling may close or invert HgCdTe₂'s gap, which these edges don't allow for, so they may be out by a few tenths of an eV.", "Under this face, HgCdTe₂'s ordered cell has planes with unlike shares of Hg and Cd, where a random alloy's are alike. So its bare levels and the values belong to this ordering and ending, and needn't be the alloy's.", "HgCdTe₂ is a small ordered cell, which stands for a crystal whose mixed atoms are usually disordered. Its gap and band edges may differ from a random one's by a few tenths of an eV.", "Nothing tests how far the two crystals would react in time, or whether this interface could be grown. Other faces, endings or oxygen contents can give very different values."], "caution": "Some of these results are doubtful; see the notes after them.", "substrate": {"formula": "HgCdTe2", "space_group": "P-4m2", "lattice_lengths_A": [4.609, 4.609, 6.555], "face": "(001)", "cells_in_the_ending": 2, "outer_planes_before_relaxing": "Hg, Te₂ at 1.6 Å", "on_the_relaxed_bare_face": "each element's outermost atom lies at a depth of 0.0 Å for Hg, 0.1 Å for Te and 1.8 Å for Cd", "hse06_gap_eV": 0.43, "r2scan_rvv10_gap_without_spin_orbit_coupling_eV": 0.29, "spin_orbit_coupling_included": true, "bare_ionisation_energy_eV": 5.08, "bare_electron_affinity_eV": 4.64}, "film": {"formula": "MgGeP2", "space_group": "I-42d", "lattice_lengths_A": [5.746, 5.746, 10.588], "face": "(110)", "cells_in_the_ending": 1, "outer_planes_before_relaxing": "MgGeP₂, MgGeP₂ at 2.2 Å", "on_the_relaxed_bare_face": "each element's outermost atom lies at a depth of 0.0 Å for P, 0.7 Å for Mg and 0.8 Å for Ge", "note": "The lattice lengths are the unstrained crystal's, and the bare levels the strained film's.", "hse06_gap_eV": 2.09, "r2scan_rvv10_gap_without_spin_orbit_coupling_eV": 1.67, "spin_orbit_coupling_included": true, "bare_ionisation_energy_eV": 5.74, "bare_electron_affinity_eV": 3.65}, "fit": "3 cells of MgGeP₂(110) on 6 of HgCdTe₂(001), with [1-11] along [110], in 127.5 Å² and 204 atoms; the film is strained by +3.6% and −4.7% in the plane and +0.1% along its normal", "values": {"valence_offset_eV": -0.52, "conduction_offset_eV": 1.14, "work_of_separation_J_per_m2": 0.39, "shortest_distance_across_A": 2.48, "interface_dipole_eV": 0.14, "alignment": "straddling (type I), with the lower conduction edge in HgCdTe₂ and the higher valence edge in HgCdTe₂"}, "standard_errors": {}, "definitions": {"valence_offset_eV": "The film's valence edge less the substrate's.", "conduction_offset_eV": "The film's conduction edge less the substrate's.", "work_of_separation_J_per_m2": "The energy to part the interface into two relaxed slabs, with the film still strained.", "shortest_distance_across_A": "The shortest distance between an atom of the substrate and one of the film.", "interface_dipole_eV": "How far joining raises the film's levels against the substrate's, from where a common vacuum level puts them."}, "search": ["the learned potential PET-MAD, with D3's dispersion, relaxed 32 placings, and has a work of separation of 0.38 J/m² for this one", "HgCdTe₂(001) is made neutral by a partly filled outer plane, and ends, before relaxing and in 2 cells of its face, in Hg, Te₂ at 1.6 Å", "MgGeP₂ ends, before relaxing and in one cell of its face, in MgGeP₂, MgGeP₂ at 2.2 Å", "HgCdTe₂'s indices are on its ordered cell's axes, and its (001) is the (100) face of its parent zincblende"], "other_endings": [], "bonding": "shortest distance across 2.48 Å (Ge–Hg, the film's atom first); contacts within 1.17 times their covalent radii and 0.7 Å of both atoms' shortest: Ge–Hg 0.8 per nm² at 2.48 Å, P–Te 0.8 per nm² at 2.52 Å, P–Hg 0.8 per nm² at 2.52 Å, Mg–Te 2.4 per nm² at 3.02–3.23 Å", "structure": {"cell_A": [[4.609, 4.609, 0.0], [-13.827, 13.827, 0.0], [0.0, 0.0, 56.0]], "symbols": "Hg Te Te Cd Cd Te Te Hg Hg Te Te Cd Cd Te Te Hg Hg Te Te Cd Cd Te Te Hg Hg Te Te Cd Cd Te Te Hg Hg Te Te Cd Cd Te Te Hg Hg Te Te Cd Cd Te Te Hg Hg Te Te Cd Cd Te Te Hg Hg Te Te Cd Cd Te Te Hg Hg Te Te Cd Cd Te Te Hg Hg Te Te Cd Cd Te Te Hg Hg Te Te Cd Cd Te Te Hg Hg Te Te Cd Cd Te Te Hg P Mg Ge P P Mg Ge P P Mg Ge P P Mg Ge P P Mg Ge P P Mg Ge P P Mg Ge P P Mg Ge P P Mg Ge P P Mg Ge P P Mg Ge P P Mg Ge P P Mg Ge P P Mg Ge P P Mg Ge P P Mg Ge P P Mg Ge P P Mg Ge P P Mg Ge P P Mg Ge P P Mg Ge P P Mg Ge P P Mg Ge P P Mg Ge P P Mg Ge P P Mg Ge P P Mg Ge P", "substrate_atoms": 96, "positions_from_the_learned_potential_A": [[0.0, 0.0, 6.71], [0.0, 6.58, 6.81], [-0.0, 2.63, 6.82], [-11.52, 16.12, 8.51], [2.3, 6.9, 8.52], [2.32, 4.6, 10.15], [-2.32, 4.6, 10.15], [0.0, 0.0, 11.8], [-0.0, 4.61, 11.8], [-0.0, 6.91, 13.44], [-0.0, 2.3, 13.44], [2.3, 2.3, 15.07], [2.3, 6.91, 15.07], [2.3, 4.61, 16.7], [-2.3, 4.61, 16.7], [0.0, 0.0, 18.35], [-0.0, 4.61, 18.35], [-0.0, 6.91, 20.0], [-0.0, 2.3, 20.0], [2.3, 2.3, 21.63], [2.3, 6.91, 21.63], [2.3, 4.61, 23.26], [-2.3, 4.61, 23.26], [0.0, 0.0, 24.91], [-0.0, 4.61, 24.91], [0.21, 6.89, 26.51], [0.02, 2.3, 26.61], [-11.53, 16.12, 28.26], [-2.2, 2.3, 28.35], [2.93, 4.56, 29.94], [-2.9, 4.8, 29.35], [-0.91, 5.53, 30.95], [-4.61, 4.61, 6.71], [-4.61, 11.19, 6.81], [-4.61, 7.24, 6.82], [-2.3, 6.91, 8.51], [-2.31, 11.51, 8.52], [-2.29, 9.21, 10.15], [-6.93, 9.21, 10.15], [-4.61, 4.61, 11.8], [-4.61, 9.22, 11.8], [-4.61, 11.52, 13.44], [-4.61, 6.91, 13.44], [-2.3, 6.91, 15.07], [-2.3, 11.52, 15.07], [-2.3, 9.22, 16.7], [-6.91, 9.22, 16.7], [-4.61, 4.61, 18.35], [-4.61, 9.22, 18.35], [-4.61, 11.52, 20.0], [-4.61, 6.91, 20.0], [-2.3, 6.91, 21.63], [-2.3, 11.52, 21.63], [-2.3, 9.22, 23.26], [-6.91, 9.22, 23.26], [-4.61, 4.61, 24.91], [-4.61, 9.22, 24.91], [-4.58, 11.5, 26.57], [-4.59, 6.97, 26.49], [-2.16, 7.11, 27.9], [-6.86, 6.96, 28.19], [-1.73, 9.25, 29.78], [-7.04, 9.15, 29.95], [-4.36, 9.04, 30.21], [-9.22, 9.22, 6.71], [-9.22, 15.8, 6.81], [-9.22, 11.85, 6.82], [-6.91, 11.51, 8.51], [-6.92, 16.12, 8.52], [-6.9, 13.82, 10.15], [-11.53, 13.82, 10.15], [-9.22, 9.22, 11.8], [-9.22, 13.83, 11.8], [-9.22, 16.13, 13.44], [-9.22, 11.52, 13.44], [-6.91, 11.52, 15.07], [-11.52, 11.52, 15.07], [-6.91, 13.83, 16.7], [-11.52, 13.83, 16.7], [-9.22, 9.22, 18.35], [-9.22, 13.83, 18.35], [-9.22, 16.13, 20.0], [-9.22, 11.52, 20.0], [-6.91, 11.52, 21.63], [-11.52, 11.52, 21.63], [-6.91, 13.83, 23.26], [-11.52, 13.83, 23.26], [-9.22, 9.22, 24.91], [-9.22, 13.83, 24.91], [-9.24, 16.12, 26.61], [-9.32, 11.51, 26.59], [-6.96, 11.27, 28.08], [-6.98, 16.05, 28.3], [-6.72, 13.54, 29.76], [-11.86, 13.85, 29.92], [-9.19, 13.67, 30.8], [-4.23, 11.02, 49.29], [-5.86, 12.76, 48.6], [-4.95, 9.14, 48.45], [-3.46, 7.43, 48.89], [-6.72, 8.82, 47.01], [-3.14, 11.18, 46.96], [-8.4, 10.45, 46.89], [-1.3, 9.46, 46.69], [-3.56, 7.13, 44.96], [-5.4, 8.86, 44.82], [-6.13, 12.76, 44.79], [-4.42, 11.16, 44.73], [-1.36, 9.62, 42.91], [-8.47, 10.41, 42.78], [-3.07, 11.21, 42.8], [-6.66, 8.65, 42.66], [-4.36, 10.96, 40.88], [-6.16, 12.71, 40.77], [-5.38, 8.9, 40.74], [-3.67, 7.31, 40.63], [-6.74, 8.85, 38.85], [-3.1, 11.17, 38.71], [-8.45, 10.44, 38.73], [-1.29, 9.42, 38.6], [-3.61, 7.1, 36.8], [-5.41, 8.85, 36.75], [-6.08, 12.74, 36.71], [-4.42, 11.12, 36.58], [-1.38, 9.56, 34.73], [-8.47, 10.56, 34.63], [-3.07, 11.18, 34.67], [-6.8, 8.7, 34.64], [-4.3, 10.93, 32.7], [-4.73, 4.91, 32.45], [-5.07, 8.84, 33.22], [-3.81, 7.25, 32.37], [-10.38, 14.09, 49.29], [1.83, 2.0, 48.6], [-11.09, 12.22, 48.45], [-9.61, 10.5, 48.89], [-8.25, 16.5, 47.01], [-9.28, 14.25, 46.96], [3.89, 4.3, 46.89], [-7.45, 12.53, 46.69], [-9.71, 10.2, 44.96], [-11.54, 11.93, 44.82], [1.55, 2.01, 44.79], [-10.56, 14.23, 44.73], [-7.51, 12.69, 42.91], [3.82, 4.26, 42.78], [-9.22, 14.28, 42.8], [-8.2, 16.34, 42.66], [-10.51, 14.03, 40.88], [1.52, 1.96, 40.77], [-11.52, 11.98, 40.74], [-9.81, 10.39, 40.63], [-8.28, 16.53, 38.85], [-9.24, 14.25, 38.71], [3.84, 4.3, 38.73], [-7.43, 12.5, 38.6], [-9.72, 10.21, 36.82], [-11.5, 11.98, 36.78], [1.52, 1.98, 36.64], [-10.55, 14.25, 36.62], [-7.34, 12.78, 34.76], [3.69, 4.29, 34.48], [-9.03, 14.37, 34.87], [-8.19, 16.5, 34.61], [-10.35, 14.15, 33.0], [-5.92, 12.94, 32.59], [-11.0, 11.96, 33.25], [-9.53, 10.65, 32.33], [-2.7, 3.34, 49.29], [-4.32, 5.08, 48.6], [1.2, 6.07, 48.45], [2.69, 4.36, 48.89], [-0.57, 5.75, 47.01], [-1.6, 3.5, 46.96], [-2.26, 7.38, 46.89], [0.24, 1.78, 46.69], [2.58, 4.06, 44.96], [0.75, 5.78, 44.82], [-4.59, 5.08, 44.79], [-2.88, 3.48, 44.73], [0.17, 1.94, 42.91], [-2.33, 7.33, 42.78], [-1.54, 3.53, 42.8], [-0.52, 5.58, 42.66], [-2.82, 3.28, 40.88], [-4.63, 5.03, 40.77], [0.77, 5.83, 40.74], [2.48, 4.24, 40.63], [-0.59, 5.78, 38.85], [-1.56, 3.49, 38.71], [-2.3, 7.37, 38.73], [0.25, 1.74, 38.6], [2.56, 4.04, 36.76], [0.73, 5.78, 36.73], [-4.63, 5.03, 36.65], [-2.91, 3.44, 36.57], [0.16, 1.94, 34.69], [-2.44, 7.29, 34.56], [-1.61, 3.52, 34.63], [-0.59, 5.59, 34.61], [-2.72, 3.23, 32.62], [1.4, 1.69, 32.44], [0.76, 5.84, 32.75], [2.21, 4.06, 32.31]], "relaxed_positions_A": [[0.0, 0.0, 6.71], [0.0, 6.58, 6.81], [-0.0, 2.63, 6.82], [-11.52, 16.12, 8.51], [2.3, 6.9, 8.52], [2.32, 4.6, 10.15], [-2.32, 4.6, 10.15], [0.0, 0.0, 11.8], [0.0, 4.61, 11.8], [0.0, 6.91, 13.44], [0.0, 2.3, 13.44], [2.3, 2.3, 15.07], [2.3, 6.91, 15.07], [2.3, 4.61, 16.7], [-2.3, 4.61, 16.7], [0.0, 0.0, 18.35], [0.0, 4.61, 18.35], [0.0, 6.91, 20.0], [0.0, 2.3, 20.0], [2.3, 2.3, 21.63], [2.3, 6.91, 21.63], [2.3, 4.61, 23.26], [-2.3, 4.61, 23.26], [0.0, 0.0, 24.91], [0.0, 4.61, 24.91], [0.21, 6.88, 26.49], [0.01, 2.31, 26.59], [-11.52, 16.14, 28.26], [-2.21, 2.3, 28.37], [2.95, 4.57, 29.96], [-2.91, 4.8, 29.33], [-0.91, 5.55, 30.93], [-4.61, 4.61, 6.71], [-4.61, 11.19, 6.81], [-4.61, 7.24, 6.82], [-2.3, 6.91, 8.51], [-2.31, 11.51, 8.52], [-2.29, 9.21, 10.15], [-6.93, 9.21, 10.15], [-4.61, 4.61, 11.8], [-4.61, 9.22, 11.8], [-4.61, 11.52, 13.44], [-4.61, 6.91, 13.44], [-2.3, 6.91, 15.07], [-2.3, 11.52, 15.07], [-2.3, 9.22, 16.7], [-6.91, 9.22, 16.7], [-4.61, 4.61, 18.35], [-4.61, 9.22, 18.35], [-4.61, 11.52, 20.0], [-4.61, 6.91, 20.0], [-2.3, 6.91, 21.63], [-2.3, 11.52, 21.63], [-2.3, 9.22, 23.26], [-6.91, 9.22, 23.26], [-4.61, 4.61, 24.91], [-4.61, 9.22, 24.91], [-4.58, 11.5, 26.56], [-4.6, 6.97, 26.46], [-2.17, 7.1, 27.89], [-6.85, 6.98, 28.19], [-1.74, 9.26, 29.74], [-7.07, 9.16, 29.96], [-4.38, 9.1, 30.14], [-9.22, 9.22, 6.71], [-9.22, 15.8, 6.81], [-9.22, 11.85, 6.82], [-6.91, 11.51, 8.51], [-6.92, 16.12, 8.52], [-6.9, 13.82, 10.15], [-11.53, 13.82, 10.15], [-9.22, 9.22, 11.8], [-9.22, 13.83, 11.8], [-9.22, 16.13, 13.44], [-9.22, 11.52, 13.44], [-6.91, 11.52, 15.07], [-11.52, 11.52, 15.07], [-6.91, 13.83, 16.7], [-11.52, 13.83, 16.7], [-9.22, 9.22, 18.35], [-9.22, 13.83, 18.35], [-9.22, 16.13, 20.0], [-9.22, 11.52, 20.0], [-6.91, 11.52, 21.63], [-11.52, 11.52, 21.63], [-6.91, 13.83, 23.26], [-11.52, 13.83, 23.26], [-9.22, 9.22, 24.91], [-9.22, 13.83, 24.91], [-9.23, 16.11, 26.59], [-9.31, 11.51, 26.56], [-6.96, 11.27, 28.08], [-6.97, 16.04, 28.29], [-6.69, 13.56, 29.75], [-11.8, 13.84, 29.86], [-9.15, 13.67, 30.83], [-4.24, 11.02, 49.31], [-5.86, 12.75, 48.61], [-4.95, 9.14, 48.46], [-3.46, 7.43, 48.9], [-6.72, 8.82, 47.02], [-3.14, 11.18, 46.97], [-8.41, 10.45, 46.9], [-1.3, 9.46, 46.7], [-3.57, 7.13, 44.97], [-5.4, 8.85, 44.84], [-6.13, 12.76, 44.8], [-4.42, 11.16, 44.74], [-1.37, 9.62, 42.93], [-8.48, 10.4, 42.79], [-3.08, 11.21, 42.81], [-6.67, 8.65, 42.68], [-4.36, 10.96, 40.89], [-6.17, 12.71, 40.78], [-5.38, 8.9, 40.76], [-3.67, 7.31, 40.64], [-6.74, 8.85, 38.86], [-3.1, 11.17, 38.72], [-8.45, 10.44, 38.75], [-1.29, 9.42, 38.61], [-3.61, 7.09, 36.82], [-5.42, 8.85, 36.74], [-6.09, 12.73, 36.71], [-4.42, 11.11, 36.59], [-1.38, 9.56, 34.75], [-8.49, 10.56, 34.63], [-3.08, 11.17, 34.67], [-6.81, 8.69, 34.6], [-4.29, 10.92, 32.7], [-4.7, 4.92, 32.51], [-5.05, 8.81, 33.19], [-3.75, 7.24, 32.36], [-10.38, 14.09, 49.31], [1.82, 2.0, 48.61], [-11.1, 12.21, 48.46], [-9.61, 10.5, 48.9], [-8.26, 16.5, 47.02], [-9.28, 14.25, 46.97], [3.88, 4.3, 46.9], [-7.45, 12.53, 46.7], [-9.71, 10.2, 44.97], [-11.55, 11.93, 44.84], [1.55, 2.01, 44.8], [-10.57, 14.23, 44.74], [-7.51, 12.69, 42.93], [3.82, 4.26, 42.79], [-9.22, 14.28, 42.81], [-8.2, 16.33, 42.68], [-10.51, 14.03, 40.89], [1.51, 1.96, 40.78], [-11.53, 11.97, 40.76], [-9.81, 10.38, 40.64], [-8.28, 16.53, 38.86], [-9.24, 14.25, 38.72], [3.84, 4.29, 38.75], [-7.43, 12.49, 38.61], [-9.71, 10.2, 36.83], [-11.5, 11.97, 36.79], [1.51, 1.98, 36.65], [-10.56, 14.25, 36.65], [-7.36, 12.78, 34.77], [3.67, 4.3, 34.47], [-9.06, 14.36, 34.88], [-8.21, 16.49, 34.62], [-10.35, 14.13, 33.0], [-5.93, 12.92, 32.6], [-11.01, 11.94, 33.24], [-9.55, 10.63, 32.32], [-2.7, 3.34, 49.31], [-4.32, 5.07, 48.61], [1.19, 6.07, 48.46], [2.68, 4.36, 48.9], [-0.58, 5.74, 47.02], [-1.6, 3.5, 46.97], [-2.26, 7.37, 46.9], [0.23, 1.77, 46.7], [2.58, 4.06, 44.97], [0.74, 5.78, 44.84], [-4.6, 5.08, 44.8], [-2.89, 3.47, 44.74], [0.17, 1.93, 42.93], [-2.33, 7.33, 42.79], [-1.54, 3.53, 42.81], [-0.52, 5.58, 42.68], [-2.83, 3.27, 40.89], [-4.63, 5.03, 40.78], [0.76, 5.83, 40.76], [2.48, 4.24, 40.64], [-0.6, 5.78, 38.86], [-1.56, 3.49, 38.72], [-2.31, 7.37, 38.75], [0.25, 1.74, 38.61], [2.56, 4.03, 36.77], [0.74, 5.78, 36.74], [-4.63, 5.02, 36.67], [-2.9, 3.45, 36.59], [0.16, 1.94, 34.7], [-2.44, 7.29, 34.58], [-1.6, 3.52, 34.64], [-0.58, 5.59, 34.64], [-2.7, 3.22, 32.62], [1.4, 1.69, 32.44], [0.74, 5.85, 32.75], [2.19, 4.07, 32.31]], "largest_force_eV_per_A": 0.035}, "notes_on_the_results": {"known_limit": "Our DFT code often warns that a k-mesh, which is shifted off Γ, lacks the crystal's symmetry. For 107 bulk crystals with that warning, the HSE06 gaps were within 0.1 eV of VASP's. Its effect on the slabs is untested. ", "warnings": ["HgCdTe₂'s bare levels, and so the dipole, are those of its partly filled plane, and may be far from a real surface's. So may the line-up, where the crystals hardly bond.", "The joined cell has rearranged, moving an atom of Hg in HgCdTe₂ by 1.4 Å, and another search could end elsewhere.", "The crystals have begun to react or mix, and the values include that. These atoms have lost at least half of their shortest bonds to their own crystal, and are bonded to the other: 1 Hg of HgCdTe₂ (from Te to Ge).", "Alone, the slab of HgCdTe₂ has rearranged, moving an atom of Hg by 1.5 Å, much as in the joined cell. Its bare levels are that slab's, and the work is measured against it."]}, "run_times": ["structure search with the learned potential PET-MAD and D3 (204 atoms): 371 s on 16 vCPUs (AMD EPYC).", "r²SCAN+rVV10 potentials and edges of a bulk crystal in our DFT code, 2 runs (4 to 8 atoms): 4 to 5 s each on 16 vCPUs (AMD EPYC).", "HSE06 band edges of a bulk crystal in our DFT code, 2 runs (4 to 8 atoms): 8 to 10 s each on 16 vCPUs (AMD EPYC).", "r²SCAN+rVV10 relaxation of a slab in our DFT code (204 atoms): 427 s on 60 vCPUs (AMD EPYC).", "r²SCAN+rVV10 single point of a slab in our DFT code (204 atoms): 324 s on 60 vCPUs (AMD EPYC).", "r²SCAN+rVV10 relaxation of a slab in our DFT code, 2 runs (96 to 108 atoms): 307 to 315 s each on 16 vCPUs (Intel Xeon).", "r²SCAN+rVV10 single point of a slab in our DFT code, 2 runs (96 to 108 atoms): 65 to 212 s each on 16 vCPUs (AMD EPYC, Intel Xeon)."]}